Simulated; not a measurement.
{"property": "local vibrational modes of a defect", "host": "bixbyite In₂O₃", "formula": "In2O3", "defect": "Mg on a site of In", "symbol": "Mg_In", "charge": "-1", "space_group_of_the_host": "Ia-3", "series": ["Local modes of an atom on a site of In in bixbyite In₂O₃", "Local modes of Mg_In in bixbyite In₂O₃, by charge", "Local modes of Mg_In(-1) across hosts"], "method": "Every value is calculated by DFT, and not measured, in the plane-wave PAW program VASP 6.6.1, and is in the meta-GGA r²SCAN unless it's under another method's name. The cell has 80 sites, on the lattice of r²SCAN in our DFT code, with one mean-value k-point, a cutoff of 500 eV and the PAW files In_d, Mg and O_GW_new. Its charge has a uniform background, and its forces no correction for that. Each run began with a rough one in PBEsol, from neutral atoms, whose mismatch in charge can set off a BRMIX warning there. The form and spin that it starts from were the lowest at this charge in HSE06, in a search of many sites, shapes and spins in our DFT code, on an earlier build, in which this charge is stable for some Fermi levels. That leaves out states whose carrier spreads into the host's bands. Such a search misses a lower form in about 4% of cases. r²SCAN relaxed that start, and moved the light atom (Mg#1) by ±0.02 Å along three axes. The other force constants began as the perfect supercell's in r²SCAN, with guessed springs for new bonds. Those that a local mode needs were then calculated, by further moves along it, until at least 95% of it lay along calculated moves. That analysis is by our own code. To compare methods, the screened hybrid HSE06 and the GGAs PBEsol and RPBE were each set to relax the defect in that cell, and to move it there along the highest of those modes, up to three (only the highest of a degenerate set), allowing for a small change in their shape. All keep that one lattice. Each method's own would change its values. There is no dispersion term, spin–orbit coupling, temperature or zero-point expansion of the lattice.", "lab_check": "For modes of heavier atoms, r²SCAN passed a check against 45 measured lines in semiconductors, with none in an oxide. It found no mode for one. Its harmonic values of the rest were 2.0% off on average and 9% at worst, and its changes between defects in one host were 8% off, with the right sign in 269 of the 270 that were over 3%. HSE06 was about 2% off, and PBEsol and RPBE 3 to 4% too low. Over both H and heavier atoms, 45 isotope shifts were 4.6% off. Most of the measured lines were read in abstracts, reviews and tables, and no mode in a gap of the host's bands was among them.", "known_error": "In 95 defects in oxides, nitrides and other crystals with wide gaps, a cell of about twice this size changed local modes by 0.5% on average and 2.6% at most, but for one that relaxed otherwise. A 2×2×2 k-mesh changed those of about 120 defects by 0.2% on average and 3% at most. Harder PAW files at 950 eV changed 115 defects' modes by 0.5% on average and 7% at most. Moving every atom changed three defects' by at most 0.2%. A mode near a band's edge can count as local in one cell and not in another, and one can be missed if it's weakly localised, above all in a gap, or if it lies mostly on a displaced neighbour. Under 1,000 cm⁻¹ HSE06's values, which come from its forces, are now and then rough. ", "definitions": "A local mode here lies outside the perfect crystal's phonon bands (over 1% above their top, or in a gap and 2.5% clear of them), and has at least 30% of its kinetic energy on the light atoms and their neighbours. The defect's other atoms may have modes of their own, which are given apart, and only where they were calculated and lie over 2% above the bands. The point group is that of the atoms within about 3 Å of the defect, to 0.05 Å. Modes that it makes degenerate are given as one, at their mean, since the cell's shape and its k-points can split them, and can lower the point group too. Wavenumbers are harmonic unless they're called anharmonic, and are for each element's commonest isotope. Whether a mode shows in infrared absorption or Raman scattering isn't calculated. A light atom's force constants and own wavenumbers are with every other atom held, along its three principal axes, and aren't lines of a spectrum. Its quartiles are those of the wavenumbers among which its kinetic energy along that axis is shared once all atoms move. Inside the host's bands these are rough, since they rest mostly on the perfect crystal's force constants, and are no sharp lines. A small v is a vacancy.", "notes": ["The perfect host's force constants were calculated with the PAW file In_d_GW in place of In_d."], "structure_in_r²SCAN": {"shape": "One Mg lies on a 6-fold site of In, with 6 O at 2.14 to 2.15 Å.", "point_group": "S6", "atoms_Å": {"Mg#1": "0.000 0.000 0.000", "O#2": "-1.397 -1.330 0.933", "O#3": "-0.934 1.399 1.330", "O#4": "0.934 -1.399 -1.331", "O#5": "1.331 -0.934 1.398", "O#6": "1.399 1.331 -0.935", "O#7": "-1.331 0.934 -1.400"}, "largest_force_left_eV/Å": 0.008}, "electrons_in_r²SCAN": {"net_spin_μB": 0, "least_gap_within_one_spin_at_the_k_point_eV": 2.58, "energies_of_other_net_spins_above_it_unrelaxed_eV": {"2 μB": 2.57}}, "top_of_the_host's_phonon_bands_in_r²SCAN": "628 cm⁻¹, from the force constants of a perfect cell of 160 sites. Those lack the long-range field of the longest longitudinal optical waves, which may lie higher, or in a gap. Without that field a gap among the optical bands can also close, and a mode in it then isn't listed.", "local_modes": [{"r²SCAN_wavenumber_cm⁻¹": 271, "degeneracy": 1, "lies": "in the gap between the host's phonon bands, from 259 to 290 cm⁻¹, but so near them that the longest longitudinal optical waves, which the cell lacks, may reach it", "shares_of_its_kinetic_energy": {"Mg#1": 0.36}, "moves_for_a_longest_of_1": {"Mg#1": "0.57 0.57 0.59", "O#2": "-0.01 -0.05 0.13", "O#3": "0.13 0.00 -0.05", "O#4": "0.13 0.00 -0.06", "O#5": "-0.06 0.13 0.00", "O#6": "-0.01 -0.05 0.13", "O#7": "-0.06 0.14 0.00"}, "changes_of_bonds_with_those_moves": {"Mg#1–O#2": 0.56, "Mg#1–O#3": -0.58, "Mg#1–O#5": -0.58, "Mg#1–O#6": -0.57, "Mg#1–O#4": 0.59, "Mg#1–O#7": 0.59}, "direction_of_Mg#1's_move": "1° from a ⟨111⟩ direction", "isotopes_in_r²SCAN": [{"change": "²⁶Mg in place of ²⁴Mg at Mg#1", "wavenumber_cm⁻¹": 267, "shift_cm⁻¹": -3.5}], "by_method_cm⁻¹": {"r²SCAN": 271, "HSE06": 267, "PBEsol": 264, "RPBE": 272}, "methods'_range_as_%_of_their_mean": 3.1}], "light_atoms_in_r²SCAN": [{"atom": "Mg#1", "neighbours_Å": {"O#2": 2.143, "O#3": 2.144, "O#5": 2.145, "O#6": 2.145, "O#4": 2.145, "O#7": 2.146}, "principal_axes": [{"axis": "0.81 -0.29 -0.51", "force_constant_eV/Å²": 8.83, "own_wavenumber_cm⁻¹": 316, "quartiles_cm⁻¹": [300, 300, 330]}, {"axis": "0.12 -0.76 0.63", "force_constant_eV/Å²": 8.81, "own_wavenumber_cm⁻¹": 316, "quartiles_cm⁻¹": [300, 300, 330]}, {"axis": "0.57 0.57 0.58", "force_constant_eV/Å²": 6.08, "own_wavenumber_cm⁻¹": 263, "quartiles_cm⁻¹": [230, 230, 270]}]}], "bonds_by_method_Å": {"mean from Mg#1 to O#2, O#3, O#5, O#6, O#4 and O#7": {"r²SCAN": 2.145, "HSE06": 2.156, "PBEsol": 2.143, "RPBE": 2.129}}, "host_crystal": {"primitive_cell_Å": ["5.0785 5.0785 5.0785", "5.0785 -5.0785 -5.0785", "-5.0785 5.0785 -5.0785"], "supercell_matrices": {"80 sites": [[1, 0, 1], [0, 1, 1], [-1, -1, 0]]}}, "run_times": ["r²SCAN relaxation, force constants and local modes, in VASP, in the small cell (80 atoms): 2,570 s on 16 vCPUs (AMD EPYC).", "HSE06 relaxation and displacements, in VASP, in the small cell (80 atoms): 1,542 s on 32 vCPUs (Intel Xeon).", "PBEsol relaxation and displacements, in VASP, in the small cell (80 atoms): 211 s on 16 vCPUs (AMD EPYC).", "RPBE relaxation and displacements, in VASP, in the small cell (80 atoms): 278 s on 16 vCPUs (Intel Xeon).", "r²SCAN single point at another spin, in VASP, in the small cell (80 atoms): 273 s on 16 vCPUs (AMD EPYC)."]}